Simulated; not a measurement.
{"material": "Cmcm InPO₄(011) on Pbcn Rh₂O₃(100)", "family": "junctions of semiconductors and insulators", "design": {"substrate": "Rh2O3", "film": "InPO4", "fit": 1}, "method": "One abrupt interface between two stoichiometric slabs in vacuum, at 0 K, with the film strained to the substrate. Indices are on the axes of each space group's standard setting. Each crystal was relaxed beforehand in r²SCAN+rVV10 in VASP. The learned potential PET-MAD ranked its faces and endings, and with D3 chose the arrangement, and but for magnetic metals and some other magnets set the film's thinning and inner displacements and each slab's far face, which DFT holds as they are. r²SCAN+rVV10 in our DFT code (PAW, 480 eV, dipole correction) relaxed up to 6 Å on each side of the interface, and the same atoms of each slab alone, for up to three pairs of endings. The values are those of the pair with the highest work of separation less the cost of its two cuts, which is the potential's less what the bare slabs gain in DFT. Band edges are those of the unstrained bulk crystals in HSE06, plus any spin–orbit shift from r²SCAN in VASP, lined up by the atoms' potentials in each slab's middle, and followed to the interface along any field there.", "check_against_measurements": {"summary": "The valence offsets were compared with published measurements on 103 pairs, whatever face was measured, and the conduction offsets on 40, many of them derived from measured gaps. They were 0.91 and 0.93 eV off (root mean square). Half of the valence offsets were within 0.38 eV, but 19 missed by over 1 eV, and the worst by 3.9 eV. Sorted afterwards, those with a face that is said to be made neutral by a partly filled plane, or with a warning of a field, did no better than predicting no change, and those with a gap of over 6 eV were about 1.2 eV off. The work and the dipole are unchecked. About a fifth of the library was added after this comparison: most of its magnets, ordered alloys and semimetals, every crystal of over 24 atoms, and those with Pr, Nd or a noble gas.", "properties": {"valence offset": {"bar": "missed, with a mean error in a change of 0.92 eV, against a bar of 0.35 and 1.76 for predicting no change", "least_change_taken_as_resolved": "0.95 eV"}, "conduction offset": {"bar": "missed, with a mean error in a change of 0.70 eV, against a bar of 0.35 and 1.42 for predicting no change", "least_change_taken_as_resolved": "0.95 eV"}}}, "warnings": ["Nothing tests how far the two crystals would react in time, or whether this interface could be grown. Other faces, endings or oxygen contents can give very different values."], "substrate": {"formula": "Rh2O3", "space_group": "Pbcn", "lattice_lengths_A": [7.244, 5.177, 5.38], "face": "(100)", "cells_in_the_ending": 1, "outer_planes_before_relaxing": "O₂, Rh₂ at 0.3 Å, O₂ at 1.1 Å, Rh₂ at 1.9 Å", "on_the_relaxed_bare_face": "each element's outermost atom lies at a depth of 0.0 Å for O and 0.3 Å for Rh", "hse06_gap_eV": 2.56, "r2scan_rvv10_gap_without_spin_orbit_coupling_eV": 0.99, "spin_orbit_coupling_included": true, "bare_ionisation_energy_eV": 6.06, "bare_electron_affinity_eV": 3.5}, "film": {"formula": "InPO4", "space_group": "Cmcm", "lattice_lengths_A": [5.329, 7.944, 6.783], "face": "(011)", "cells_in_the_ending": 1, "outer_planes_before_relaxing": "O₄, P at 0.6 Å, In₂ at 1.1 Å, P at 1.7 Å", "on_the_relaxed_bare_face": "each element's outermost atom lies at a depth of 0.0 Å for O, 0.7 Å for P and 1.2 Å for In", "note": "The lattice lengths are the unstrained crystal's, and the bare levels the strained film's.", "hse06_gap_eV": 4.53, "r2scan_rvv10_gap_without_spin_orbit_coupling_eV": 3.34, "spin_orbit_coupling_included": true, "bare_ionisation_energy_eV": 9.28, "bare_electron_affinity_eV": 4.75}, "fit": "1 cell of InPO₄(011) on 2 of Rh₂O₃(100), with [100] along [001], in 55.7 Å² and 224 atoms; the film is strained by +0.9% and −0.9% in the plane and +0.0% along its normal", "values": {"valence_offset_eV": -1.72, "conduction_offset_eV": 0.24, "work_of_separation_J_per_m2": 1.54, "shortest_distance_across_A": 2.05, "interface_dipole_eV": 1.49, "alignment": "straddling (type I), with the lower conduction edge in Rh₂O₃ and the higher valence edge in Rh₂O₃"}, "standard_errors": {}, "definitions": {"valence_offset_eV": "The film's valence edge less the substrate's.", "conduction_offset_eV": "The film's conduction edge less the substrate's.", "work_of_separation_J_per_m2": "The energy to part the interface into two relaxed slabs, with the film still strained.", "shortest_distance_across_A": "The shortest distance between an atom of the substrate and one of the film.", "interface_dipole_eV": "How far joining raises the film's levels against the substrate's, from where a common vacuum level puts them."}, "search": ["the learned potential PET-MAD, with D3's dispersion, relaxed 32 placings, and has a work of separation of 1.55 J/m² for this one", "Rh₂O₃ ends, before relaxing and in one cell of its face, in O₂, Rh₂ at 0.3 Å, O₂ at 1.1 Å, Rh₂ at 1.9 Å", "InPO₄ ends, before relaxing and in one cell of its face, in O₄, P at 0.6 Å, In₂ at 1.1 Å, P at 1.7 Å"], "other_endings": [], "bonding": "shortest distance across 2.05 Å (O–Rh, the film's atom first); contacts within 1.17 times their covalent radii and 0.7 Å of both atoms' shortest: O–Rh 5.4 per nm² at 2.05–2.09 Å, In–O 3.6 per nm² at 2.13–2.32 Å", "structure": {"cell_A": [[0.0, 5.38, 0.0], [-10.354, 0.0, 0.0], [0.0, 0.0, 57.6]], "symbols": "O O Rh Rh O O Rh Rh O O O O Rh Rh O O Rh Rh O O O O Rh Rh O O Rh Rh O O O O Rh Rh O O Rh Rh O O O O Rh Rh O O Rh Rh O O O O Rh Rh O O Rh Rh O O O O Rh Rh O O Rh Rh O O O O Rh Rh O O Rh Rh O O O O Rh Rh O O Rh Rh O O O O Rh Rh O O Rh Rh O O O O Rh Rh O O Rh Rh O O O O Rh Rh O O Rh Rh O O O O Rh Rh O O Rh Rh O O O O Rh Rh O O Rh Rh O O O O O O P In In P O O O O O O O O P In In P O O O O O O O O P In In P O O O O O O O O P In In P O O O O O O O O P In In P O O O O O O O O P In In P O O O O O O O O P In In P O O O O", "substrate_atoms": 140, "positions_from_the_learned_potential_A": [[-4.64, 2.04, 7.23], [-0.54, 4.73, 7.22], [-3.96, 0.2, 7.56], [-1.22, 2.89, 7.56], [-2.86, 4.04, 8.23], [-2.32, 1.35, 8.23], [-1.31, 5.21, 9.04], [-3.87, 2.52, 9.05], [-0.56, 3.27, 9.4], [-4.63, 0.58, 9.4], [-2.05, 0.61, 10.83], [-3.13, 3.3, 10.83], [-1.3, 2.52, 11.16], [-3.87, 5.21, 11.16], [-4.92, 1.34, 11.93], [-0.26, 4.03, 11.93], [-3.88, 2.85, 12.7], [-1.3, 0.16, 12.7], [-3.14, 4.77, 13.02], [-2.04, 2.08, 13.02], [-4.63, 2.08, 14.45], [-0.55, 4.77, 14.45], [-3.88, 0.16, 14.78], [-1.29, 2.85, 14.78], [-2.85, 4.04, 15.55], [-2.33, 1.34, 15.55], [-1.29, 5.22, 16.32], [-3.88, 2.53, 16.32], [-0.55, 3.3, 16.65], [-4.63, 0.61, 16.65], [-2.04, 0.61, 18.07], [-3.14, 3.3, 18.07], [-1.3, 2.53, 18.4], [-3.88, 5.22, 18.4], [-4.92, 1.34, 19.17], [-0.26, 4.04, 19.17], [-3.88, 2.85, 19.94], [-1.3, 0.16, 19.94], [-3.14, 4.77, 20.27], [-2.04, 2.08, 20.27], [-4.63, 2.08, 21.7], [-0.55, 4.77, 21.7], [-3.88, 0.16, 22.02], [-1.29, 2.85, 22.02], [-2.85, 4.04, 22.79], [-2.33, 1.34, 22.79], [-1.29, 5.22, 23.57], [-3.88, 2.53, 23.57], [-0.55, 3.3, 23.89], [-4.63, 0.61, 23.89], [-2.04, 0.61, 25.32], [-3.14, 3.3, 25.32], [-1.3, 2.53, 25.64], [-3.88, 5.22, 25.64], [-4.92, 1.34, 26.41], [-0.25, 4.03, 26.42], [-3.87, 2.86, 27.17], [-1.29, 0.16, 27.18], [-3.12, 4.74, 27.48], [-2.04, 2.08, 27.51], [-4.63, 2.15, 28.89], [-0.56, 4.79, 28.96], [-3.89, 0.14, 29.21], [-1.3, 2.85, 29.3], [-2.84, 4.02, 30.08], [-2.35, 1.31, 30.04], [-1.28, 5.17, 30.81], [-3.94, 2.43, 30.75], [-0.54, 3.33, 31.14], [-4.71, 0.67, 30.89], [-9.81, 2.04, 7.23], [-5.72, 4.73, 7.22], [-9.14, 0.2, 7.56], [-6.4, 2.89, 7.56], [-8.04, 4.04, 8.23], [-7.5, 1.35, 8.23], [-6.49, 5.21, 9.04], [-9.04, 2.52, 9.05], [-5.74, 3.27, 9.4], [-9.8, 0.58, 9.4], [-7.22, 0.61, 10.83], [-8.31, 3.3, 10.83], [-6.48, 2.52, 11.16], [-9.05, 5.21, 11.16], [-10.09, 1.34, 11.93], [-5.44, 4.03, 11.93], [-9.06, 2.85, 12.7], [-6.47, 0.16, 12.7], [-8.31, 4.77, 13.02], [-7.22, 2.08, 13.02], [-9.8, 2.08, 14.45], [-5.73, 4.77, 14.45], [-9.06, 0.16, 14.78], [-6.47, 2.85, 14.78], [-8.03, 4.04, 15.55], [-7.5, 1.34, 15.55], [-6.47, 5.22, 16.32], [-9.06, 2.53, 16.32], [-5.73, 3.3, 16.65], [-9.8, 0.61, 16.65], [-7.22, 0.61, 18.07], [-8.31, 3.3, 18.07], [-6.47, 2.53, 18.4], [-9.06, 5.22, 18.4], [-10.09, 1.34, 19.17], [-5.44, 4.04, 19.17], [-9.06, 2.85, 19.94], [-6.47, 0.16, 19.94], [-8.31, 4.77, 20.27], [-7.22, 2.08, 20.27], [-9.8, 2.08, 21.7], [-5.73, 4.77, 21.7], [-9.06, 0.16, 22.02], [-6.47, 2.85, 22.02], [-8.03, 4.04, 22.79], [-7.5, 1.34, 22.79], [-6.47, 5.22, 23.57], [-9.06, 2.53, 23.57], [-5.73, 3.3, 23.89], [-9.8, 0.61, 23.89], [-7.22, 0.61, 25.32], [-8.31, 3.3, 25.32], [-6.47, 2.53, 25.64], [-9.06, 5.22, 25.64], [-10.09, 1.35, 26.42], [-5.44, 4.04, 26.41], [-9.05, 2.86, 27.21], [-6.49, 0.17, 27.19], [-8.33, 4.77, 27.56], [-7.21, 2.09, 27.54], [-9.8, 2.08, 28.98], [-5.76, 4.76, 28.94], [-9.05, 0.15, 29.31], [-6.49, 2.85, 29.31], [-8.05, 3.99, 30.11], [-7.52, 1.31, 30.07], [-6.44, 5.2, 30.78], [-9.11, 2.48, 30.82], [-5.69, 3.33, 31.28], [-9.91, 0.69, 31.44], [-8.89, 1.82, 50.24], [-8.87, 4.67, 50.24], [-0.7, 0.54, 50.18], [-5.96, 0.55, 50.38], [-9.54, 0.55, 49.69], [-7.83, 3.24, 49.18], [-2.31, 0.56, 49.0], [-5.72, 0.55, 48.93], [-9.45, 0.55, 48.16], [-4.22, 0.55, 48.47], [-6.33, 4.63, 48.22], [-6.33, 1.86, 48.22], [-1.53, 4.52, 47.63], [-1.52, 1.98, 47.63], [-3.64, 3.24, 47.58], [-9.0, 3.24, 47.45], [-2.23, 3.25, 47.05], [-0.25, 0.56, 46.48], [-5.5, 3.25, 46.67], [-8.71, 3.25, 45.98], [-2.0, 3.25, 45.56], [-7.25, 3.24, 45.57], [-9.39, 1.98, 45.36], [-9.38, 4.52, 45.36], [-4.58, 1.84, 45.12], [-4.58, 4.65, 45.13], [-6.7, 0.55, 44.99], [-1.61, 0.56, 44.9], [-5.26, 0.55, 44.52], [-3.31, 3.25, 43.96], [-8.49, 0.56, 43.96], [-1.37, 0.56, 43.41], [-5.02, 0.55, 43.03], [-10.28, 0.54, 42.94], [-2.04, 4.65, 42.83], [-2.06, 1.84, 42.82], [-7.58, 4.54, 42.52], [-7.55, 1.97, 42.53], [-9.69, 3.25, 42.42], [-4.6, 3.25, 42.32], [-8.25, 3.24, 41.94], [-6.31, 0.56, 41.39], [-1.13, 3.25, 41.39], [-4.36, 3.25, 40.83], [-8.01, 3.24, 40.45], [-2.92, 3.23, 40.36], [-5.03, 1.96, 40.25], [-5.05, 4.53, 40.24], [-0.23, 1.85, 39.94], [-0.19, 4.66, 39.95], [-2.33, 0.56, 39.84], [-7.59, 0.56, 39.75], [-0.89, 0.55, 39.36], [-9.3, 3.25, 38.81], [-4.12, 0.56, 38.81], [-7.36, 0.56, 38.25], [-0.6, 0.54, 37.87], [-5.93, 0.57, 37.76], [-8.05, 4.65, 37.66], [-8.06, 1.83, 37.65], [-3.22, 4.54, 37.38], [-3.21, 2.0, 37.37], [-5.37, 3.25, 37.29], [-0.19, 3.22, 37.09], [-3.93, 3.27, 36.79], [-1.89, 0.58, 36.31], [-7.15, 3.22, 36.24], [-10.34, 3.26, 35.6], [-3.8, 3.31, 35.29], [-8.9, 3.25, 35.09], [-0.7, 2.01, 34.98], [-0.66, 4.57, 35.05], [-6.33, 1.8, 34.6], [-6.37, 4.61, 34.7], [-8.48, 0.57, 34.65], [-3.23, 0.69, 34.8], [-7.06, 0.5, 34.1], [-5.07, 3.24, 33.59], [-10.21, 0.6, 33.56], [-3.2, 0.58, 33.31], [-7.09, 0.46, 32.6], [-1.78, 0.24, 32.75], [-4.13, 4.88, 32.85], [-3.54, 2.02, 32.76]], "relaxed_positions_A": [[-4.64, 2.04, 7.23], [-0.54, 4.73, 7.22], [-3.96, 0.2, 7.56], [-1.22, 2.89, 7.56], [-2.86, 4.04, 8.23], [-2.32, 1.35, 8.23], [-1.31, 5.21, 9.04], [-3.87, 2.52, 9.05], [-0.56, 3.27, 9.4], [-4.63, 0.58, 9.4], [-2.05, 0.61, 10.83], [-3.13, 3.3, 10.83], [-1.3, 2.52, 11.16], [-3.87, 5.21, 11.16], [-4.92, 1.34, 11.93], [-0.26, 4.03, 11.93], [-3.88, 2.85, 12.7], [-1.3, 0.16, 12.7], [-3.14, 4.77, 13.02], [-2.04, 2.08, 13.02], [-4.63, 2.08, 14.45], [-0.55, 4.77, 14.45], [-3.88, 0.16, 14.78], [-1.29, 2.85, 14.78], [-2.85, 4.04, 15.55], [-2.33, 1.34, 15.55], [-1.29, 5.22, 16.32], [-3.88, 2.53, 16.32], [-0.55, 3.3, 16.65], [-4.63, 0.61, 16.65], [-2.04, 0.61, 18.07], [-3.14, 3.3, 18.07], [-1.3, 2.53, 18.4], [-3.88, 5.22, 18.4], [-4.92, 1.34, 19.17], [-0.26, 4.04, 19.17], [-3.88, 2.85, 19.94], [-1.3, 0.16, 19.94], [-3.14, 4.77, 20.27], [-2.04, 2.08, 20.27], [-4.63, 2.08, 21.7], [-0.55, 4.77, 21.7], [-3.88, 0.16, 22.02], [-1.29, 2.85, 22.02], [-2.85, 4.04, 22.79], [-2.33, 1.34, 22.79], [-1.29, 5.22, 23.57], [-3.88, 2.53, 23.57], [-0.55, 3.3, 23.89], [-4.63, 0.61, 23.89], [-2.04, 0.61, 25.32], [-3.14, 3.3, 25.32], [-1.3, 2.53, 25.64], [-3.88, 5.22, 25.64], [-4.93, 1.34, 26.41], [-0.26, 4.03, 26.42], [-3.88, 2.86, 27.16], [-1.29, 0.16, 27.18], [-3.11, 4.74, 27.47], [-2.05, 2.07, 27.5], [-4.65, 2.15, 28.88], [-0.56, 4.78, 28.95], [-3.89, 0.13, 29.19], [-1.31, 2.85, 29.29], [-2.84, 4.02, 30.06], [-2.36, 1.31, 30.02], [-1.28, 5.17, 30.78], [-3.94, 2.41, 30.73], [-0.54, 3.33, 31.13], [-4.7, 0.66, 30.89], [-9.81, 2.04, 7.23], [-5.72, 4.73, 7.22], [-9.14, 0.2, 7.56], [-6.4, 2.89, 7.56], [-8.04, 4.04, 8.23], [-7.5, 1.35, 8.23], [-6.49, 5.21, 9.04], [-9.04, 2.52, 9.05], [-5.74, 3.27, 9.4], [-9.8, 0.58, 9.4], [-7.22, 0.61, 10.83], [-8.31, 3.3, 10.83], [-6.48, 2.52, 11.16], [-9.05, 5.21, 11.16], [-10.09, 1.34, 11.93], [-5.44, 4.03, 11.93], [-9.06, 2.85, 12.7], [-6.47, 0.16, 12.7], [-8.31, 4.77, 13.02], [-7.22, 2.08, 13.02], [-9.8, 2.08, 14.45], [-5.73, 4.77, 14.45], [-9.06, 0.16, 14.78], [-6.47, 2.85, 14.78], [-8.03, 4.04, 15.55], [-7.5, 1.34, 15.55], [-6.47, 5.22, 16.32], [-9.06, 2.53, 16.32], [-5.73, 3.3, 16.65], [-9.8, 0.61, 16.65], [-7.22, 0.61, 18.07], [-8.31, 3.3, 18.07], [-6.47, 2.53, 18.4], [-9.06, 5.22, 18.4], [-10.09, 1.34, 19.17], [-5.44, 4.04, 19.17], [-9.06, 2.85, 19.94], [-6.47, 0.16, 19.94], [-8.31, 4.77, 20.27], [-7.22, 2.08, 20.27], [-9.8, 2.08, 21.7], [-5.73, 4.77, 21.7], [-9.06, 0.16, 22.02], [-6.47, 2.85, 22.02], [-8.03, 4.04, 22.79], [-7.5, 1.34, 22.79], [-6.47, 5.22, 23.57], [-9.06, 2.53, 23.57], [-5.73, 3.3, 23.89], [-9.8, 0.61, 23.89], [-7.22, 0.61, 25.32], [-8.31, 3.3, 25.32], [-6.47, 2.53, 25.64], [-9.06, 5.22, 25.64], [-10.08, 1.35, 26.42], [-5.45, 4.04, 26.41], [-9.05, 2.86, 27.2], [-6.49, 0.16, 27.19], [-8.32, 4.77, 27.55], [-7.22, 2.09, 27.54], [-9.8, 2.07, 28.95], [-5.76, 4.75, 28.93], [-9.05, 0.15, 29.28], [-6.5, 2.85, 29.29], [-8.07, 3.99, 30.09], [-7.51, 1.31, 30.05], [-6.44, 5.19, 30.77], [-9.12, 2.47, 30.78], [-5.69, 3.33, 31.3], [-9.91, 0.68, 31.43], [-8.87, 1.83, 50.23], [-8.86, 4.69, 50.23], [-0.68, 0.55, 50.16], [-5.94, 0.57, 50.36], [-9.52, 0.57, 49.68], [-7.82, 3.25, 49.16], [-2.3, 0.57, 48.99], [-5.71, 0.57, 48.91], [-9.43, 0.57, 48.15], [-4.2, 0.56, 48.46], [-6.32, 4.64, 48.2], [-6.31, 1.87, 48.2], [-1.51, 4.53, 47.61], [-1.5, 1.99, 47.61], [-3.63, 3.25, 47.57], [-8.98, 3.25, 47.44], [-2.21, 3.26, 47.04], [-0.23, 0.57, 46.47], [-5.49, 3.26, 46.65], [-8.69, 3.26, 45.96], [-1.98, 3.26, 45.55], [-7.24, 3.25, 45.56], [-9.37, 1.99, 45.34], [-9.37, 4.53, 45.35], [-4.57, 1.85, 45.11], [-4.56, 4.66, 45.12], [-6.68, 0.56, 44.98], [-1.59, 0.57, 44.89], [-5.24, 0.57, 44.5], [-3.3, 3.26, 43.95], [-8.47, 0.57, 43.95], [-1.35, 0.57, 43.4], [-5.0, 0.56, 43.01], [-10.27, 0.55, 42.92], [-2.03, 4.66, 42.81], [-2.05, 1.85, 42.81], [-7.57, 4.55, 42.5], [-7.53, 1.98, 42.51], [-9.67, 3.26, 42.4], [-4.59, 3.26, 42.31], [-8.23, 3.26, 41.92], [-6.29, 0.57, 41.37], [-1.11, 3.26, 41.37], [-4.35, 3.26, 40.82], [-8.0, 3.25, 40.43], [-2.91, 3.24, 40.34], [-5.02, 1.97, 40.23], [-5.04, 4.54, 40.23], [-0.21, 1.86, 39.92], [-0.18, 4.67, 39.93], [-2.31, 0.57, 39.82], [-7.58, 0.57, 39.73], [-0.87, 0.57, 39.35], [-9.29, 3.26, 38.79], [-4.11, 0.57, 38.79], [-7.34, 0.57, 38.24], [-0.59, 0.56, 37.86], [-5.91, 0.58, 37.75], [-8.03, 4.66, 37.65], [-8.05, 1.84, 37.64], [-3.21, 4.55, 37.38], [-3.21, 2.01, 37.37], [-5.36, 3.27, 37.3], [-0.2, 3.23, 37.11], [-3.93, 3.28, 36.78], [-1.88, 0.59, 36.29], [-7.12, 3.23, 36.21], [-10.33, 3.28, 35.61], [-3.82, 3.33, 35.28], [-8.9, 3.27, 35.12], [-0.69, 2.02, 34.99], [-0.66, 4.57, 35.06], [-6.33, 1.81, 34.62], [-6.39, 4.62, 34.69], [-8.49, 0.59, 34.64], [-3.21, 0.74, 34.8], [-7.07, 0.52, 34.09], [-5.09, 3.24, 33.54], [-10.22, 0.62, 33.54], [-3.2, 0.61, 33.3], [-7.08, 0.5, 32.59], [-1.79, 0.23, 32.74], [-4.16, 4.92, 32.89], [-3.52, 2.04, 32.75]], "largest_force_eV_per_A": 0.05}, "run_times": ["structure search with the learned potential PET-MAD and D3 (224 atoms): 656 s on 16 vCPUs (AMD EPYC).", "r²SCAN+rVV10 potentials and edges of a bulk crystal in our DFT code, 2 runs (12 to 20 atoms): 8 to 10 s each on 16 vCPUs (AMD EPYC).", "HSE06 band edges of a bulk crystal in our DFT code (20 atoms): 6 s on 60 vCPUs (AMD EPYC).", "HSE06 band edges of a bulk crystal in our DFT code (12 atoms): 18 s on 16 vCPUs (AMD EPYC).", "r²SCAN+rVV10 relaxation of a slab in our DFT code, 3 runs (84 to 224 atoms): 83 to 2,351 s each on 16 vCPUs (Intel Xeon).", "r²SCAN+rVV10 single point of a slab in our DFT code, 3 runs (84 to 224 atoms): 46 to 498 s each on 16 vCPUs (Intel Xeon)."]}